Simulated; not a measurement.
{"formula": "YPtAl11", "space_group": "C2/m", "property": "Bader charges", "method": {"name": "r²SCAN, with Bader's analysis of the density", "program": "our DFT code", "known_error": "In our tests on over 100 crystals, our DFT code's and VASP's mean charges of an element differed by 0.01 e in the median, and by about 0.3 e at most, in perchlorates, where our DFT code's match a calculation with all the electrons."}, "notes": ["Sites are numbered by element in the order of the structure's list, and are given only where an element's atoms differ by 0.05 e or more.", "A Bader charge is not an oxidation state: in a salt it's usually smaller, and in an alloy it also counts how the atoms share the space.", "Our own script averages the atoms' charges, and gives any maximum of the density on a bond between two like atoms of a non-metal or metalloid to those atoms.", "Electrons between the atoms, as in an electride, count as an atom's unless the density has a maximum there.", "The values leave out spin–orbit coupling."], "structure": {"cell": {"a": 5.174, "b": 12.655, "c": 7.127, "beta": 109.95}, "sites": [["Y", "2a", 0, 0, 0], ["Pt", "2d", 0, 0.5, 0.5], ["Al", "2c", 0, 0, 0.5], ["Al", "4e", 0.25, 0.25, 0], ["Al", "8j", 0.108, 0.3915, 0.2221], ["Al", "8j", 0.172, 0.1764, 0.3552]], "relaxed_in": "r²SCAN", "starting_structure": "a guess, made by putting other elements into a known structure and scaling its cell"}, "values": {"mean_charges_e": {"Y": 1.57, "Pt": -4.21, "Al": 0.24}, "charges_of_unlike_sites_e": {"Al1": 0.72, "Al2": -0.16, "Al3": 0.19, "Al4": 0.37}, "mean_basin_volumes_Å3": {"Y": 16.7, "Pt": 34.8, "Al": 15.3}}, "ground_state": {"method": "r²SCAN", "program": "our DFT code", "energy_above_hull_meV_per_atom": 109, "magnetic_order": "none"}, "run_times": {"this_property": ["Our DFT code, r²SCAN single point with Bader charges (13 atoms, 450 k-points): 14 s on 16 vCPUs (AMD EPYC)."]}}